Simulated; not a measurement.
{"formula": "ScTi2Sb", "space_group": "Cmcm", "property": "magnetic ground state among collinear orders", "method": {"name": "r²SCAN", "program": "dft", "known_error": "On metals with no moment on V to Ni or in an f shell in our tests, it told rightly whether a magnet has a net moment or is an antiferromagnet in 4 of 7, gave moments to 7 of 18 that have no magnetic order, and made weak magnets' moments several times too large. Its competing phases and elements may have used any of our builds. Put on one zero, their energies agreed within 0.13 meV per atom in nine of ten, but about one magnetic run in fifty ended in another state."}, "notes": ["The moments are spins alone, and a site's is that within a sphere whose radius is about 0.4 of its atom's shortest bond.", "A label such as Ti1 counts that element's sites, in the structure's order.", "The values with spin–orbit coupling rest on a further run, with no atom moved and the spins started along c. All the others leave it out."], "caution": "Some of these results are doubtful; see the notes after them.", "structure": {"cell": {"a": 4.032, "b": 19.91, "c": 4.028}, "sites": [["Sc", "4c", 0, 0.1926, 0.25], ["Ti", "4c", 0, 0.5517, 0.25], ["Ti", "4c", 0, 0.9476, 0.25], ["Sb", "4c", 0, 0.3402, 0.25]], "relaxed_in": "r²SCAN", "starting_structure": "a guess, made by putting other elements into another crystal's structure, and relaxing or resizing it with learned potentials"}, "values": {"magnetic_order": "antiferromagnetic", "kind_of_order_is_decided_in_this_method": false, "net_moment_μB_per_formula_unit": 0.0, "site_moments_μB": {"Ti1": [0.62, -0.62], "Ti2": [0.43, -0.43]}, "with_spin_orbit": {"sizes_of_spin_moments_μB": {"Ti": {"from": 0.43, "to": 0.62}}}, "without_it_on_the_same_k_points": {"sizes_of_spin_moments_μB": {"Ti": {"from": 0.43, "to": 0.62}}}, "list_of_orders": [{"order": "the ground state's order (spins opposed in all of the Ti1–Ti1 pairs at 2.82 Å)", "energy_meV_per_magnetic_atom": -0.6}, {"order": "no moments", "energy_meV_per_magnetic_atom": 0}]}, "ground_state": {"method": "r²SCAN", "program": "dft", "energy_above_hull_meV_per_atom": 0}, "notes_on_the_results": {"notes": ["By their coarse meshes of k-points, the list's energies can be several meV off.", "The magnetic order is undecided, since the lowest states are too close to rank with confidence. The values are for one of them. Spins are parallel out to 2.85 Å, and opposed in all of the Ti1–Ti1 pairs at 2.88 Å and in all of the Ti1–Ti2 pairs at 2.89 Å. The spins form alternating (010) layers, 2.1 to 7.9 Å apart. DFT often gives a metal weak moments that the real one lacks, so this one's may not be real.", "This is the lowest state found from ten collinear starts. The list's distances and energies, per Ti, are from rougher runs with fewer k-points, on the structure relaxed from parallel spins. With the two compared states relaxed and with the full k-points, this state lies 4.0 meV per Ti below the state without moments."]}}